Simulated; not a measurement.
{"material": "amorphous Si₆₃La₃₇ oxide", "family": "silicate, aluminate and oxynitride glasses", "design": {"Al": 0, "Mg": 0, "Sr": 0, "La": 37, "Y": 0, "Sc": 0, "Ta": 0, "Ti": 0, "nitrogen": 0}, "nominal_atomic_percent": {"Si": 22.38, "La": 13.14, "O": 64.48}, "method": "One small cell of this glass, which a learned potential quenched from the melt. r²SCAN in the DFT code relaxed the atoms without spin, in a cell whose volume the potential had set, and HSE06 was run on the result. A gap lies between a cell's highest filled and lowest empty levels at Γ, so tail and defect states count. The formation energy is from the elements' crystals and O₂ and N₂ molecules, with no correction. The quench is many orders of magnitude faster than any real melt's, and the glass has no hydrogen or pores, so a deposited film may be denser or lighter. This composition may crystallise or unmix when it is really melted.", "check_against_measurements": "None of these values has been checked against measurements.", "atoms_in_the_cell": {"La": 10, "O": 49, "Si": 17}, "shows_crystalline_order": false, "formation_energy_ev_per_atom": -3.218, "r2scan_gap_ev": 4.454, "hse06_gap_ev": 5.646, "relaxation": {"converged": true, "steps": 7, "energy_change_ev": -0.129, "largest_force_left_ev_per_angstrom": 0.024}, "structure_from_the_learned_potential": {"cubic_cell_side_angstrom": 10.424, "positions_angstrom": {"La": [[6.016, 4.51, 3.17], [7.922, 6.952, 7.297], [1.73, 1.238, 6.683], [6.895, 3.845, 9.298], [9.775, 3.722, 1.652], [6.878, 0.303, 2.386], [7.33, 7.419, 0.827], [5.97, 0.317, 6.499], [2.571, 4.272, 4.755], [9.292, 6.575, 3.759]], "O": [[5.778, 3.461, 0.95], [4.008, 10.329, 2.88], [3.618, 5.109, 2.832], [1.349, 2.71, 8.936], [8.77, 1.946, 2.877], [9.459, 8.251, 8.246], [0.672, 6.834, 9.647], [6.232, 9.968, 8.596], [5.233, 1.192, 0.034], [0.554, 9.323, 10.29], [4.999, 5.014, 7.64], [2.811, 1.901, 4.294], [0.806, 3.444, 6.232], [5.406, 1.978, 3.362], [6.123, 2.676, 7.353], [1.682, 8.769, 8.054], [2.56, 5.216, 8.507], [7.356, 6.042, 9.353], [3.713, 3.312, 9.821], [0.038, 4.378, 3.947], [3.402, 2.195, 1.718], [10.203, 8.513, 4.234], [2.803, 6.602, 0.751], [5.933, 9.252, 0.706], [7.613, 0.597, 4.745], [3.484, 2.871, 6.906], [1.38, 4.508, 0.267], [10.36, 0.708, 4.7], [0.242, 6.223, 1.785], [3.774, 9.569, 9.572], [7.018, 8.637, 5.976], [3.23, 7.751, 2.96], [3.048, 6.022, 6.058], [0.693, 10.218, 2.332], [5.356, 6.561, 1.708], [8.826, 2.83, 5.389], [4.886, 8.735, 4.688], [5.054, 3.996, 5.207], [7.15, 8.475, 3.215], [8.724, 9.732, 1.186], [9.149, 3.194, 9.592], [2.15, 9.599, 4.515], [4.024, 7.476, 8.03], [9.284, 5.415, 6.001], [10.37, 1.364, 0.36], [6.704, 6.432, 4.702], [8.081, 5.247, 2.11], [3.664, 10.057, 7.002], [10.165, 1.064, 8.003]], "Si": [[10.232, 10.236, 0.948], [3.307, 8.947, 8.131], [1.261, 6.165, 0.556], [3.535, 9.065, 3.8], [0.613, 9.821, 3.904], [8.9, 1.502, 4.448], [9.938, 4.018, 5.49], [6.408, 8.021, 4.59], [5.302, 10.056, 9.891], [4.911, 3.582, 6.741], [0.426, 8.322, 9.018], [3.863, 1.529, 3.156], [4.493, 2.544, 0.578], [3.629, 5.976, 7.534], [3.784, 6.518, 2.044], [10.265, 2.04, 9.246], [2.275, 3.941, 9.421]]}}, "structure_relaxed_by_dft": {"cubic_cell_side_angstrom": 10.424, "positions_angstrom": {"La": [[6.014, 4.517, 3.168], [8.036, 7.015, 7.284], [1.716, 1.263, 6.706], [6.852, 3.899, 9.269], [9.791, 3.726, 1.656], [6.917, 0.262, 2.408], [7.37, 7.423, 0.769], [5.964, 0.324, 6.5], [2.563, 4.276, 4.719], [9.27, 6.611, 3.739]], "O": [[5.762, 3.478, 0.914], [4.075, 10.328, 2.916], [3.65, 5.156, 2.817], [1.298, 2.697, 8.939], [8.811, 1.927, 2.889], [9.439, 8.345, 8.38], [0.671, 6.848, 9.649], [6.2, 10.022, 8.588], [5.208, 1.179, 0.06], [0.632, 9.316, 10.364], [4.959, 5.019, 7.629], [2.877, 1.877, 4.347], [0.801, 3.45, 6.195], [5.46, 1.979, 3.353], [6.099, 2.698, 7.355], [1.66, 8.805, 8.067], [2.52, 5.187, 8.492], [7.347, 6.085, 9.275], [3.679, 3.281, 9.838], [0.004, 4.395, 3.927], [3.424, 2.216, 1.775], [10.18, 8.554, 4.241], [2.843, 6.593, 0.686], [5.956, 9.241, 0.679], [7.67, 0.544, 4.748], [3.452, 2.87, 6.917], [1.382, 4.51, 0.268], [10.413, 0.73, 4.736], [0.287, 6.229, 1.787], [3.761, 9.547, 9.585], [6.97, 8.606, 5.989], [3.236, 7.78, 2.853], [2.989, 6.025, 6.055], [0.708, 10.265, 2.366], [5.398, 6.55, 1.647], [8.813, 2.827, 5.381], [4.85, 8.639, 4.68], [5.008, 3.996, 5.193], [7.138, 8.445, 3.23], [8.771, 9.678, 1.213], [9.097, 3.17, 9.606], [2.165, 9.556, 4.497], [3.965, 7.463, 8.04], [9.258, 5.409, 5.982], [10.329, 1.35, 0.365], [6.741, 6.397, 4.688], [8.09, 5.252, 2.069], [3.67, 10.06, 7.025], [10.118, 1.039, 8.024]], "Si": [[10.259, 10.237, 0.985], [3.29, 8.95, 8.138], [1.292, 6.164, 0.544], [3.548, 9.043, 3.768], [0.632, 9.831, 3.924], [8.928, 1.486, 4.463], [9.924, 4.021, 5.469], [6.389, 7.975, 4.6], [5.277, 10.055, 9.897], [4.883, 3.584, 6.734], [0.446, 8.362, 9.075], [3.914, 1.526, 3.194], [4.483, 2.534, 0.597], [3.58, 5.97, 7.519], [3.824, 6.531, 1.979], [10.213, 2.02, 9.254], [2.251, 3.913, 9.416]]}}, "run_times": ["a learned potential's quench at 7 K/ps in LAMMPS, 4 melts to a run, 4 runs (397 atoms): 3,034 to 3,606 s each on 4 vCPUs (AMD EPYC).", "a learned potential's quench of 6 small cells in LAMMPS (79 atoms): 120 s on 4 vCPUs (AMD EPYC).", "r²SCAN relaxation, 6 runs (76 to 79 atoms): 37 to 114 s each on 16 vCPUs (Intel Xeon).", "r²SCAN single point, 6 runs (76 to 79 atoms): 9 to 19 s each on 16 vCPUs (Intel Xeon).", "HSE06 single point, 6 runs (76 to 79 atoms): 30 to 39 s each on 16 vCPUs (Intel Xeon)."]}